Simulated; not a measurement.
{"subject": "Segregation of Bi to the Σ9 (114)[1-10] symmetric tilt boundary of Mo (bcc)", "series": ["Guests at the Σ9 (114)[1-10] symmetric tilt boundary of Mo (bcc), in which the guest changes", "Bi at the grain boundaries of Mo (bcc), in which the boundary changes", "Bi at the Σ9 (114)[1-10] symmetric tilt boundary of bcc metals, in which the host changes"], "method": "Plane-wave PAW r²SCAN, at a cutoff of 450 eV, with no spin–orbit coupling, zero-point energy or entropy. The periodic cell has 144 sites and one guest for every 0.84 nm² of the boundary, 8.9 Å from its images. Its size is fixed, and its second boundary, whose atoms are held, is 13.6 Å away. The learned potential PET-MAD proposed forms at the boundary from 25 starts. r²SCAN relaxed 6 of those forms, mostly the likeliest to be lowest. The perfect crystal, in a cell of 128 sites, was searched likewise. The starts had the guest both on sites and in holes, and an atom that it replaces goes to the perfect crystal. A guest beside a vacancy wasn't tried, and a large one may lie lower there. Relaxations ran to 0.015 eV/Å, looser than the program's default, on 5 k-points with a Gaussian smearing of 0.25 eV. Each energy is a single point on 24 k-points, at a smearing of 0.15 eV, with a search for lower electronic states, extrapolated to no smearing. In those the program solves a few k-points and interpolates to the rest, which isn't its default, and the search's trials take a coarser mesh. The other cells' meshes are about as dense. The other methods are such single points on r²SCAN's lowest structures, scaled to their own volume of Mo: PBEsol (300 eV, lengths × 0.9932) and RPBE (300 eV, lengths × 1.008). Neighbours are an element's atoms up to 1.25 times as far as its nearest. A segregation energy is a form's energy less that of the guest's lowest form in the perfect crystal, so a negative one means that the boundary binds it. Whether the guest would dissolve or precipitate isn't tested.", "known_errors": "In our tests on 14 cases in metals, twice the area moved the lowest segregation energy by 0.04 eV on average (6% of the mean size, and at most 0.20 eV), and the change in the work of separation by 0.05 eV on average (5% of the mean size, and at most 0.39 eV). Harder searches on other potentials found a form over 0.05 eV lower, in the bulk or at the boundary, in none of 40 random cases, and on the faces in 1 of 40.", "lab_check": "This sort missed its lab check, of segregation energies in metals. Differences between guests' enthalpies in one metal were off by 0.43 eV, or 139% of their measured size. The median of three of our higher-energy boundaries stood for a polycrystal. Ours is the lowest site's energy at 0 K, while a measurement is made hot, and averages over many sites.", "clean_boundary": {"method": "r²SCAN", "crystal": "bcc", "sigma": 9, "disorientation_deg": 38.94, "energy_J_m2": 2.092, "excess_volume_A": 0.28, "work_of_separation_J_m2": 4.62, "roomiest_hole_radius_A": 2.16, "roomiest_hole_radius_in_the_bulk_A": 1.76, "repeat_in_coincidence_cells": 1, "found_by": "A search of 4,079 trials on interatomic potentials, ranked by the learned PET-MAD, varied the grains' slide, the boundary's number of atoms and its repeat, at the crystal's composition. r²SCAN relaxed the lowest candidates, and this is the lowest of those that ended soundly, or the simplest that ties with it."}, "in_the_perfect_crystal": [{"form": "in place of Mo", "r²SCAN": {"site_without_the_guest": {"neighbours": "14 Mo at a mean 2.91 Å", "Voronoi_volume_A3": 15.6}, "guest_to_neighbours_A": {"Mo": [2.82, 2.82, 2.82, 2.82, 2.82, 2.82, 2.82, 2.82, 3.16, 3.16, 3.16, 3.16, 3.16, 3.16]}, "guest_Voronoi_volume_A3": 16.9, "largest_move_of_the_host_A": 0.09, "guest_Bader_charge_e": -0.39}}], "at_the_boundary": [{"form": "in place of Mo, 0.3 Å from the plane (the roomiest site)", "such_places_per_nm2": 4.75, "r²SCAN": {"site_without_the_guest": {"neighbours": "12 Mo at a mean 3.05 Å", "Voronoi_volume_A3": 19.3}, "guest_to_neighbours_A": {"Mo": [2.8, 3.01, 3.07, 3.09, 3.09, 3.12, 3.12, 3.13, 3.13, 3.16, 3.22, 3.33, 3.34, 3.38, 3.38]}, "guest_Voronoi_volume_A3": 20.7, "largest_move_of_the_host_A": 0.18, "guest_Bader_charge_e": -0.15, "segregation_energy_eV": -1.97}}, {"form": "in place of Mo, 2.1 Å from the plane", "such_places_per_nm2": 4.75, "r²SCAN": {"site_without_the_guest": {"neighbours": "13 Mo at a mean 2.90 Å", "Voronoi_volume_A3": 16.2}, "guest_to_neighbours_A": {"Mo": [2.67, 2.74, 2.87, 2.94, 2.94, 3.0, 3.1, 3.1, 3.24, 3.24, 3.24, 3.25]}, "guest_Voronoi_volume_A3": 19.4, "largest_move_of_the_host_A": 0.65, "guest_Bader_charge_e": -0.32, "segregation_energy_eV": -1.15}}, {"form": "in place of Mo, 1.9 Å from the plane", "such_places_per_nm2": 4.75, "r²SCAN": {"site_without_the_guest": {"neighbours": "9 Mo at a mean 2.82 Å", "Voronoi_volume_A3": 16.7}, "guest_to_neighbours_A": {"Mo": [2.65, 2.74, 2.85, 2.93, 2.93, 3.01, 3.09, 3.09, 3.24, 3.25, 3.25, 3.25]}, "guest_Voronoi_volume_A3": 19.3, "largest_move_of_the_host_A": 0.31, "guest_Bader_charge_e": -0.34, "segregation_energy_eV": -1.13}}, {"form": "in place of Mo, 1.3 Å from the plane", "such_places_per_nm2": 4.75, "r²SCAN": {"site_without_the_guest": {"neighbours": "11 Mo at a mean 2.84 Å", "Voronoi_volume_A3": 16.3}, "guest_to_neighbours_A": {"Mo": [2.76, 2.77, 2.77, 2.77, 2.81, 2.81, 2.82, 3.15, 3.16, 3.16, 3.19]}, "guest_Voronoi_volume_A3": 18.2, "largest_move_of_the_host_A": 0.17, "guest_Bader_charge_e": -0.47, "segregation_energy_eV": -0.75}}, {"form": "in place of Mo, 1.5 Å from the plane", "such_places_per_nm2": 4.75, "r²SCAN": {"site_without_the_guest": {"neighbours": "13 Mo at a mean 2.89 Å", "Voronoi_volume_A3": 15.7}, "guest_to_neighbours_A": {"Mo": [2.76, 2.76, 2.76, 2.76, 2.81, 2.81, 2.83, 3.13, 3.14, 3.14, 3.14]}, "guest_Voronoi_volume_A3": 18.1, "largest_move_of_the_host_A": 0.58, "guest_Bader_charge_e": -0.49, "segregation_energy_eV": -0.71}}, {"form": "in place of Mo, on the plane (the tightest site)", "such_places_per_nm2": 4.75, "r²SCAN": {"site_without_the_guest": {"neighbours": "11 Mo at a mean 2.78 Å", "Voronoi_volume_A3": 15.1}, "guest_to_neighbours_A": {"Mo": [2.69, 2.71, 2.77, 2.77, 2.77, 2.77, 2.84, 2.99, 3.01, 3.1, 3.1]}, "guest_Voronoi_volume_A3": 16.9, "largest_move_of_the_host_A": 0.18, "guest_Bader_charge_e": -0.62, "segregation_energy_eV": -0.7}}], "lowest_form": {"segregation_energy_eV": {"r²SCAN": -1.97, "PBEsol": -1.95, "RPBE": -1.95}, "agreement": "The methods agree on the sign. In r²SCAN, PBEsol and RPBE the boundary binds the guest. They span 0.02 eV, or 1% of the largest."}, "cohesion": {"method": "The cell is parted at the weakest cut that was found for the clean boundary (others may be as weak) by 13 Å of vacuum, with a dipole correction, and relaxed. The change in the work of separation is the guest's energy on the faces less that in its lowest form at the boundary (Rice and Wang's measure), so a positive one strengthens it and a negative one embrittles it. This is ideal brittle parting, with no plasticity, and it matters only as far as the guest gathers there. r²SCAN relaxed 4 of the potential's forms on the faces.", "lab_check": "This sort passed its lab check, of the sign of a guest's effect on cohesion in metals. Most of those measurements are loose, and the size of the change is unchecked.", "with_the_guest_in_its_lowest_form_on_or_just_under_either_face": {"form": "added, 1.3 Å beyond the outermost plane of a face", "r²SCAN": {"guest_to_neighbours_A": {"Mo": [2.98, 3.02, 3.02, 3.05, 3.14, 3.14, 3.55]}, "largest_move_of_the_host_A": 0.15, "guest_Bader_charge_e": -0.45, "change_in_work_function_eV": 0.17, "segregation_energy_eV": -4.92}, "change_in_work_of_separation_eV_per_guest": {"r²SCAN": -2.95, "PBEsol": -2.76, "RPBE": -2.76}, "at_this_coverage": {"r²SCAN": {"J_m2": -0.56, "percent_of_the_clean_work": -12.1}}, "agreement": "The methods agree on the sign. In r²SCAN, PBEsol and RPBE it lowers the work of separation of the boundary. They span 0.19 eV, or 6% of the largest."}, "with_the_guest_left_where_that_cut_finds_it": {"form": "in place of Mo, in the outermost plane of a face", "r²SCAN": {"site_without_the_guest": {"neighbours": "8 Mo at a mean 2.81 Å"}, "guest_off_that_site_A": 0.68, "guest_to_neighbours_A": {"Mo": [2.91, 3.09, 3.1, 3.11, 3.13, 3.22, 3.22, 3.28, 3.28]}, "largest_move_of_the_host_A": 0.51, "guest_Bader_charge_e": -0.31, "change_in_work_function_eV": -0.04, "segregation_energy_eV": -4.01}, "change_in_work_of_separation_eV_per_guest": {"r²SCAN": -2.04, "PBEsol": -1.95, "RPBE": -1.9}, "at_this_coverage": {"r²SCAN": {"J_m2": -0.39, "percent_of_the_clean_work": -8.4}}, "agreement": "The methods agree on the sign. In r²SCAN, PBEsol and RPBE it lowers the work of this parting, which isn't the easiest. They span 0.14 eV, or 7% of the largest."}}, "structure": {"about": "The lowest form at the boundary, relaxed in r²SCAN, in Å, from the guest outwards. The boundary is normal to z.", "cell": [[8.912, 0.0, 0.0], [0.0, 9.452, 0.0], [0.0, 0.0, 27.294]], "atoms": "Bi 0.00 0.00 0.00; Mo 0.00 -2.80 0.00; Mo 0.00 2.65 1.42; Mo 0.00 2.74 -1.37; Mo -2.25 2.12 0.01; Mo 2.26 2.11 0.01; Mo -2.27 0.48 2.09; Mo 2.27 0.48 2.09; Mo -2.27 0.55 -2.07; Mo 2.28 0.55 -2.07; Mo 0.00 -1.51 -2.77; Mo 0.00 -1.58 2.80; Mo -2.25 -2.05 -1.37; Mo 2.25 -2.05 -1.37; Mo -2.24 -2.11 1.40; Mo 2.24 -2.11 1.40; Mo 0.00 1.11 -3.47; Mo 0.00 1.02 3.52; Mo 4.46 -0.02 0.19; Mo 0.00 -4.21 -2.06; Mo 0.00 -4.29 2.06; Mo -2.23 3.15 2.81; Mo 2.23 3.15 2.81; Mo -2.23 3.24 -2.76; Mo 2.23 3.24 -2.77; Mo -2.23 -0.96 -4.25; Mo 2.23 -0.96 -4.25; Mo -2.23 -1.05 4.29; Mo 2.24 -1.05 4.29; Mo -4.45 -2.64 0.00; Mo 2.26 4.70 0.19; Mo -2.26 4.71 0.19; Mo -4.46 2.64 1.39; Mo -4.45 2.72 -1.35; Mo -4.45 -1.50 -2.76; Mo -2.24 -3.62 -3.46; Mo 2.24 -3.62 -3.46; Mo -4.46 -1.59 2.79; Mo 2.24 -3.70 3.48; Mo -2.24 -3.70 3.49; Mo 0.00 3.68 4.30; Mo 0.00 3.77 -4.26; Mo -2.23 1.65 -4.98; Mo 2.23 1.65 -4.98; Mo -2.23 1.56 5.01; Mo 2.23 1.56 5.01; Mo 0.00 -0.45 -5.73; Mo -4.45 1.11 -3.46; Mo -4.46 1.02 3.49; Mo 0.00 -0.55 5.76; Mo 0.00 -3.07 -4.96; Mo 0.00 -3.16 4.98; Mo -4.45 -4.19 -2.03; Mo 4.46 -4.26 2.03; Mo 0.00 2.16 -6.42; Mo 0.00 2.07 6.46; Mo -4.46 3.68 4.29; Mo -4.45 3.77 -4.25; Mo -2.23 -2.56 -6.42; Mo 2.23 -2.56 -6.42; Mo -4.46 -0.45 -5.72; Mo -4.46 -0.55 5.75; Mo -2.23 -2.66 6.46; Mo 2.23 -2.66 6.46; Mo -4.46 -3.08 -4.97; Mo 4.46 -3.17 4.99; Mo -2.22 4.18 5.75; Mo 2.23 4.18 5.76; Mo -2.22 4.28 -5.72; Mo 2.23 4.28 -5.72; Mo -2.23 0.08 -7.22; Mo 2.23 0.08 -7.22; Mo -2.23 -0.01 7.26; Mo 2.23 -0.01 7.26; Mo -4.45 2.16 -6.42; Mo -4.46 2.07 6.46; Mo 0.00 -2.03 -7.93; Mo 0.00 -2.13 7.96; Mo 0.00 -4.64 -7.22; Mo 0.00 4.71 7.26; Mo -2.23 2.70 -7.93; Mo 2.23 2.70 -7.93; Mo -2.23 2.60 7.97; Mo 2.23 2.60 7.97; Mo 0.00 0.61 -8.69; Mo 0.00 0.50 8.71; Mo -4.45 -2.03 -7.93; Mo -4.46 -2.13 7.96; Mo -4.45 -4.64 -7.21; Mo -4.45 4.72 7.25; Mo -2.23 -1.52 -9.39; Mo 2.23 -1.52 -9.39; Mo -4.45 0.61 -8.69; Mo -4.46 0.50 8.71; Mo -2.23 -1.62 9.43; Mo 2.23 -1.62 9.43; Mo -2.23 -4.12 -8.69; Mo 2.23 -4.12 -8.69; Mo 0.00 3.21 -9.39; Mo 0.00 3.10 9.43; Mo -2.23 -4.23 8.71; Mo 2.23 -4.23 8.71; Mo -2.23 1.14 -10.18; Mo 2.23 1.14 -10.18; Mo -2.23 1.04 10.22; Mo 2.23 1.04 10.22; Mo 0.00 -3.59 -10.18; Mo 0.00 -3.69 10.22; Mo -4.45 3.21 -9.39; Mo -4.46 3.10 9.43; Mo 0.00 -0.99 -10.87; Mo 0.00 -1.09 10.92; Mo -4.45 -3.59 -10.18; Mo -2.23 3.74 -10.88; Mo 2.23 3.74 -10.88; Mo -2.23 3.64 10.93; Mo 2.23 3.64 10.93; Mo 0.00 1.61 11.63; Mo -4.45 -3.69 10.21; Mo 0.00 1.70 -11.65; Mo -4.45 -0.99 -10.88; Mo -4.45 -1.09 10.93; Mo -2.23 -3.02 -11.65; Mo 2.23 -3.02 -11.65; Mo -2.23 -3.12 11.63; Mo 2.23 -3.12 11.63; Mo -2.23 -0.45 -12.26; Mo 2.23 -0.45 -12.26; Mo -2.23 -0.57 12.30; Mo 2.23 -0.57 12.30; Mo -4.46 1.61 11.63; Mo -4.45 1.70 -11.65; Mo 0.00 4.27 -12.26; Mo 0.00 4.16 12.30; Mo 0.00 0.05 13.65; Mo 0.00 -2.58 -13.43; Mo -4.46 4.27 -12.26; Mo -4.46 4.16 12.30; Mo -2.23 2.15 -13.43; Mo 2.23 2.15 -13.43; Mo -4.46 0.05 13.65; Mo -4.46 -2.58 -13.43; Mo -2.23 -4.67 13.65; Mo 2.23 -4.67 13.65"}, "run_times": ["relaxations with the learned potential PET-MAD, which propose the guest's sites, 3 runs (128 to 144 atoms): 101 to 136 s each on 16 vCPUs (AMD EPYC, Intel Xeon).", "r²SCAN relaxation, 14 runs (128 to 144 atoms): 174 to 1,405 s each on 8 vCPUs (AMD EPYC, AMD EPYC 9755, Intel Xeon).", "r²SCAN single point, with a search for lower electronic states, in the DFT code, 8 runs (128 to 144 atoms): 340 to 2,093 s each on 16 vCPUs (AMD EPYC, Intel Xeon, Intel Xeon 6975P-C).", "PBEsol stresses of the perfect crystal, for its lattice, in the DFT code (1 atoms): 5 s on 16 vCPUs (AMD EPYC).", "PBEsol single point, with a search for lower electronic states, in the DFT code, 4 runs (128 to 144 atoms): 144 to 644 s each on 16 vCPUs (AMD EPYC, Intel Xeon).", "RPBE stresses of the perfect crystal, for its lattice, in the DFT code (1 atoms): 4 s on 16 vCPUs (AMD EPYC).", "RPBE single point, with a search for lower electronic states, in the DFT code, 4 runs (128 to 144 atoms): 100 to 686 s each on 16 vCPUs (AMD EPYC, Intel Xeon).", "r²SCAN single point, with a search for lower electronic states, in the DFT code (144 atoms): 48 s on one H200.", "PBEsol single point, with a search for lower electronic states, in the DFT code, 3 runs (144 to 145 atoms): 27 to 34 s each on one H100.", "RPBE single point, with a search for lower electronic states, in the DFT code (144 atoms): 27 s on one H200.", "r²SCAN relaxation (144 atoms): 19 s on one H200.", "r²SCAN relaxation, 6 runs (144 to 145 atoms): 485 to 797 s each on 16 vCPUs (AMD EPYC, Intel Xeon).", "r²SCAN single point, with a search for lower electronic states, in the DFT code, 4 runs (144 to 145 atoms): 96 to 104 s each on one H100.", "r²SCAN single point, with a search for lower electronic states, in the DFT code, in which at least one calculation stopped for want of memory, 3 runs: 140 to 672 s each on 16 vCPUs (Intel Xeon).", "RPBE single point, with a search for lower electronic states, in the DFT code, 2 runs (144 to 145 atoms): 38 to 49 s each on one H100."]}